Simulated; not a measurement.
{"subject": "Segregation of O to the Σ9 (114)[1-10] symmetric tilt boundary of Ir (fcc)", "series": ["Guests at the Σ9 (114)[1-10] symmetric tilt boundary of Ir (fcc), in which the guest changes", "O at the grain boundaries of Ir (fcc), in which the boundary changes", "O at the Σ9 (114)[1-10] symmetric tilt boundary of fcc metals, in which the host changes"], "method": "Plane-wave PAW r²SCAN, at a cutoff of 570 eV, with no spin–orbit coupling, zero-point energy or entropy. The periodic cell has 200 sites and one guest for every 1.25 nm² of the boundary, 10.9 Å from its images. Its size is fixed, and its second boundary, whose atoms are held, is 11.6 Å away. The learned potential PET-MAD proposed forms at the boundary from 92 starts. r²SCAN relaxed 8 of those forms, mostly the likeliest to be lowest. The perfect crystal, in a cell of 108 sites, was searched likewise. The starts had the guest both on sites and in holes, and an atom that it replaces goes to the perfect crystal. A guest beside a vacancy wasn't tried, and a large one may lie lower there. Relaxations ran to 0.015 eV/Å, looser than the program's default, on 4 k-points with a Gaussian smearing of 0.25 eV. Each energy is a single point on 21 k-points, at a smearing of 0.15 eV, with a search for lower electronic states, extrapolated to no smearing. In those the program solves a few k-points and interpolates to the rest, which isn't its default, and the search's trials take a coarser mesh. The other cells' meshes are about as dense. The other methods are such single points on r²SCAN's lowest structures, scaled to their own volume of Ir: PBEsol (510 eV, lengths × 0.9959) and RPBE (510 eV, lengths × 1.011). Neighbours are an element's atoms up to 1.25 times as far as its nearest. A segregation energy is a form's energy less that of the guest's lowest form in the perfect crystal, so a negative one means that the boundary binds it. Whether the guest would dissolve or precipitate isn't tested.", "known_errors": "In our tests on 14 cases in metals, twice the area moved the lowest segregation energy by 0.04 eV on average (6% of the mean size, and at most 0.20 eV), and the change in the work of separation by 0.05 eV on average (5% of the mean size, and at most 0.39 eV). Harder searches on other potentials found a form over 0.05 eV lower, in the bulk or at the boundary, in none of 40 random cases, and on the faces in 1 of 40.", "lab_check": "This sort missed its lab check, of segregation energies in metals. Differences between guests' enthalpies in one metal were off by 0.43 eV, or 139% of their measured size. The median of three of our higher-energy boundaries stood for a polycrystal. Ours is the lowest site's energy at 0 K, while a measurement is made hot, and averages over many sites.", "clean_boundary": {"method": "r²SCAN", "crystal": "fcc", "sigma": 9, "disorientation_deg": 38.94, "energy_J_m2": 1.63, "excess_volume_A": 0.31, "work_of_separation_J_m2": 4.76, "roomiest_hole_radius_A": 2.07, "roomiest_hole_radius_in_the_bulk_A": 1.92, "repeat_in_coincidence_cells": 1, "found_by": "A search of 18,417 trials on interatomic potentials, ranked by the learned PET-MAD, varied the grains' slide, the boundary's number of atoms and its repeat, at the crystal's composition. r²SCAN relaxed the lowest candidates, and this is the lowest of those that ended soundly, or the simplest that ties with it. Another form lies within 3% of its energy."}, "in_the_perfect_crystal": [{"form": "in place of Ir", "r²SCAN": {"site_without_the_guest": {"neighbours": "12 Ir at a mean 2.72 Å", "Voronoi_volume_A3": 14.2}, "guest_off_that_site_A": 1.2, "guest_to_neighbours_A": {"Ir": [1.98, 1.98, 1.98]}, "guest_Voronoi_volume_A3": 13.6, "largest_move_of_the_host_A": 0.14, "guest_Bader_charge_e": -0.85}}, {"form": "interstitial", "r²SCAN": {"nearest_site_of_the_clean_cell_A": 1.66, "guest_to_neighbours_A": {"Ir": [1.94, 1.94, 1.94, 1.94]}, "guest_Voronoi_volume_A3": 10.7, "largest_move_of_the_host_A": 0.28, "guest_Bader_charge_e": -0.95, "above_the_lowest_eV": 0.3}}], "at_the_boundary": [{"form": "off its site, 0.6 Å from the plane, with one Ir site left empty 1.9 Å away", "such_places_per_nm2": 3.19, "r²SCAN": {"site_without_the_guest": {"neighbours": "11 Ir at a mean 2.68 Å", "Voronoi_volume_A3": 14.3}, "guest_off_that_site_A": 1.88, "guest_to_neighbours_A": {"Ir": [2.06, 2.06, 2.07, 2.12]}, "guest_Voronoi_volume_A3": 14.2, "largest_move_of_the_host_A": 0.19, "guest_Bader_charge_e": -0.91, "segregation_energy_eV": -1.52}}, {"form": "interstitial, 1.2 Å from the plane", "such_places_per_nm2": 3.19, "r²SCAN": {"nearest_site_of_the_clean_cell_A": 1.53, "guest_to_neighbours_A": {"Ir": [1.96, 1.96, 2.04]}, "guest_Voronoi_volume_A3": 11.9, "largest_move_of_the_host_A": 0.53, "guest_Bader_charge_e": -0.91, "segregation_energy_eV": -1.28}}, {"form": "interstitial, 0.4 Å from the plane", "such_places_per_nm2": 3.19, "r²SCAN": {"nearest_site_of_the_clean_cell_A": 1.72, "guest_to_neighbours_A": {"Ir": [2.05, 2.1, 2.15, 2.15, 2.25]}, "guest_Voronoi_volume_A3": 11.8, "largest_move_of_the_host_A": 0.33, "guest_Bader_charge_e": -0.93, "segregation_energy_eV": -1.18}}, {"form": "interstitial, on the plane", "such_places_per_nm2": 3.19, "r²SCAN": {"nearest_site_of_the_clean_cell_A": 1.5, "guest_to_neighbours_A": {"Ir": [1.94, 1.96, 1.96]}, "guest_Voronoi_volume_A3": 12.0, "largest_move_of_the_host_A": 0.44, "guest_Bader_charge_e": -0.9, "segregation_energy_eV": -1.12}}, {"form": "interstitial, 0.3 Å from the plane", "such_places_per_nm2": 3.19, "r²SCAN": {"nearest_site_of_the_clean_cell_A": 1.71, "guest_to_neighbours_A": {"Ir": [2.0, 2.06, 2.06, 2.07]}, "guest_Voronoi_volume_A3": 11.7, "largest_move_of_the_host_A": 0.29, "guest_Bader_charge_e": -0.92, "segregation_energy_eV": -1.03}}, {"form": "interstitial, 0.3 Å from the plane", "such_places_per_nm2": 3.19, "r²SCAN": {"nearest_site_of_the_clean_cell_A": 1.66, "guest_to_neighbours_A": {"Ir": [1.97, 2.06, 2.06, 2.07]}, "guest_Voronoi_volume_A3": 11.6, "largest_move_of_the_host_A": 0.31, "guest_Bader_charge_e": -0.93, "segregation_energy_eV": -0.95}}, {"form": "in place of Ir, 2.5 Å from the plane (the roomiest site)", "such_places_per_nm2": 3.19, "r²SCAN": {"site_without_the_guest": {"neighbours": "11 Ir at a mean 2.76 Å", "Voronoi_volume_A3": 15.8}, "guest_off_that_site_A": 1.05, "guest_to_neighbours_A": {"Ir": [1.99, 2.04, 2.04]}, "guest_Voronoi_volume_A3": 15.1, "largest_move_of_the_host_A": 0.13, "guest_Bader_charge_e": -0.81, "segregation_energy_eV": -0.53}}], "lowest_form": {"segregation_energy_eV": {"r²SCAN": -1.52, "PBEsol": -1.55, "RPBE": -1.37}, "agreement": "The methods agree on the sign. In r²SCAN, PBEsol and RPBE the boundary binds the guest. They span 0.18 eV, or 12% of the largest."}, "cohesion": {"method": "The cell is parted at the weakest cut that was found for the clean boundary (others may be as weak) by 13 Å of vacuum, with a dipole correction, and relaxed. The change in the work of separation is the guest's energy on the faces less that in its lowest form at the boundary (Rice and Wang's measure), so a positive one strengthens it and a negative one embrittles it. This is ideal brittle parting, with no plasticity, and it matters only as far as the guest gathers there. r²SCAN relaxed 7 of the potential's forms on the faces.", "lab_check": "This sort passed its lab check, of the sign of a guest's effect on cohesion in metals. Most of those measurements are loose, and the size of the change is unchecked.", "doubts": ["Some of these results are doubtful; see the notes after them."], "with_the_guest_in_its_lowest_form_on_or_just_under_either_face": {"form": "added, 1.0 Å beyond the outermost plane of a face", "r²SCAN": {"guest_to_neighbours_A": {"Ir": [2.02, 2.02, 2.05]}, "largest_move_of_the_host_A": 0.16, "guest_Bader_charge_e": -0.87, "change_in_work_function_eV": 0.06, "segregation_energy_eV": -4.05}, "change_in_work_of_separation_eV_per_guest": {"r²SCAN": -2.53, "PBEsol": -2.82, "RPBE": -2.61}, "at_this_coverage": {"r²SCAN": {"J_m2": -0.32, "percent_of_the_clean_work": -6.8}}, "agreement": "The methods agree on the sign. In r²SCAN, PBEsol and RPBE it lowers the work of separation of the boundary. They span 0.29 eV, or 10% of the largest."}, "with_the_guest_left_where_that_cut_finds_it": {"form": "1.0 Å beyond the outermost plane of a face, with one Ir site left empty on the other face", "r²SCAN": {"site_without_the_guest": {"neighbours": "9 Ir at a mean 2.73 Å"}, "guest_to_neighbours_A": {"Ir": [2.01, 2.02, 2.05]}, "largest_move_of_the_host_A": 0.16, "guest_Bader_charge_e": -0.87, "change_in_work_function_eV": 0.06, "segregation_energy_eV": -2.79}, "change_in_work_of_separation_eV_per_guest": {"r²SCAN": -1.27, "PBEsol": -1.44, "RPBE": -1.5}, "at_this_coverage": {"r²SCAN": {"J_m2": -0.16, "percent_of_the_clean_work": -3.4}}, "agreement": "The methods agree on the sign. In r²SCAN, PBEsol and RPBE it lowers the work of this parting, which isn't the easiest. They span 0.23 eV, or 15% of the largest."}, "notes_on_the_results": {"doubts": ["The parted cell's thin grains or its second boundary changed as it relaxed. "]}}, "structure": {"about": "The lowest form at the boundary, relaxed in r²SCAN, in Å, from the guest outwards. The boundary is normal to z.", "cell": [[10.875, 0.0, 0.0], [5.438, 11.535, 0.0], [0.0, 0.0, 23.283]], "atoms": "O 0.00 0.00 0.00; Ir 1.43 1.07 1.03; Ir -1.43 1.07 1.03; Ir 0.00 -1.09 -1.76; Ir 0.00 -1.55 1.44; Ir 0.00 0.63 3.23; Ir 1.37 -3.00 -0.32; Ir -1.37 -3.01 -0.32; Ir 2.72 -1.38 1.31; Ir -2.72 -1.38 1.31; Ir -2.71 -1.07 -1.66; Ir 2.71 -1.07 -1.66; Ir 2.77 1.57 -1.11; Ir -2.77 1.57 -1.11; Ir 1.34 0.80 -3.15; Ir -1.35 0.80 -3.15; Ir 0.00 3.12 2.23; Ir 1.35 3.67 0.07; Ir -1.35 3.67 0.07; Ir 2.70 0.64 3.24; Ir -2.71 0.64 3.24; Ir 4.08 0.93 1.06; Ir -4.08 0.93 1.06; Ir -1.33 3.37 -2.43; Ir 1.33 3.37 -2.43; Ir 0.00 -1.90 3.98; Ir 0.00 -3.66 -2.57; Ir 1.36 -1.73 -3.96; Ir -1.36 -1.73 -3.96; Ir -1.37 -3.72 2.35; Ir 1.37 -3.72 2.35; Ir 2.71 3.12 2.24; Ir -2.71 3.12 2.24; Ir -4.08 -2.99 -0.32; Ir 2.72 -1.90 3.93; Ir -2.72 -1.90 3.93; Ir 2.72 -3.66 -2.57; Ir -2.72 -3.66 -2.57; Ir 4.08 0.78 -3.21; Ir -4.08 0.78 -3.21; Ir 0.00 2.70 -4.60; Ir 1.36 2.57 4.50; Ir -1.36 2.58 4.50; Ir 0.00 0.19 -5.46; Ir 4.08 3.66 0.08; Ir 1.36 -0.03 5.44; Ir -1.36 -0.03 5.43; Ir 5.44 1.54 -1.08; Ir -5.44 -1.38 1.31; Ir -5.44 -1.09 -1.67; Ir 4.08 3.40 -2.47; Ir 0.00 -5.75 1.12; Ir 0.00 5.76 1.12; Ir 1.36 -5.57 -1.25; Ir -1.36 -5.57 -1.25; Ir 4.08 -1.74 -3.96; Ir -4.08 -1.74 -3.96; Ir -4.08 -3.68 2.35; Ir 2.71 2.71 -4.62; Ir -2.71 2.71 -4.62; Ir -2.72 0.18 -5.46; Ir 2.72 0.18 -5.46; Ir 1.36 5.16 3.44; Ir -1.36 5.16 3.44; Ir 5.44 0.65 3.26; Ir 0.00 5.33 -3.59; Ir 2.72 5.75 1.13; Ir -2.72 5.75 1.13; Ir 0.00 -4.45 4.76; Ir 4.07 2.58 4.50; Ir -4.08 2.58 4.50; Ir 0.00 -2.34 -6.20; Ir 1.37 -4.28 -4.87; Ir -1.37 -4.28 -4.87; Ir 5.44 3.13 2.25; Ir 4.07 -0.02 5.42; Ir -4.07 -0.02 5.42; Ir 1.36 -2.55 6.18; Ir -1.36 -2.55 6.18; Ir -5.44 -1.90 3.92; Ir 2.71 5.33 -3.59; Ir -2.71 5.33 -3.59; Ir -4.08 -5.57 -1.25; Ir 0.00 1.91 6.75; Ir 2.72 -4.45 4.73; Ir -2.73 -4.45 4.73; Ir -5.44 -3.67 -2.58; Ir 2.72 -2.34 -6.21; Ir -2.72 -2.34 -6.21; Ir 0.00 4.50 5.75; Ir 1.36 2.09 -6.91; Ir -1.36 2.09 -6.91; Ir -6.80 -2.99 -0.32; Ir 4.09 5.18 3.44; Ir 2.72 1.91 6.75; Ir -2.72 1.91 6.75; Ir 1.35 4.66 -5.88; Ir -1.36 4.66 -5.88; Ir 5.44 2.71 -4.64; Ir -4.08 -4.28 -4.88; Ir 0.00 -0.62 7.69; Ir 6.79 3.67 0.08; Ir 5.44 0.19 -5.49; Ir 2.72 4.50 5.75; Ir -2.72 4.50 5.75; Ir 4.08 -2.55 6.17; Ir -4.08 -2.55 6.17; Ir 1.35 -0.47 -7.71; Ir -1.36 -0.47 -7.71; Ir 6.79 3.40 -2.47; Ir -6.79 -3.68 2.34; Ir 2.72 -0.62 7.68; Ir -2.72 -0.62 7.68; Ir 4.08 2.09 -6.91; Ir -4.08 2.09 -6.91; Ir 5.44 5.36 -3.59; Ir -5.44 -4.46 4.73; Ir 4.08 4.67 -5.88; Ir -5.44 -2.34 -6.20; Ir 0.00 -4.95 -7.13; Ir 4.07 -0.46 -7.69; Ir -4.07 -0.46 -7.69; Ir 1.36 -5.09 7.01; Ir -1.36 -5.09 7.01; Ir -6.80 -5.57 -1.25; Ir 5.44 1.90 6.75; Ir 1.36 -3.03 -8.37; Ir -1.36 -3.03 -8.37; Ir 1.36 3.83 8.04; Ir -1.36 3.83 8.04; Ir 0.00 -3.14 8.46; Ir 2.72 -4.95 -7.13; Ir -2.72 -4.95 -7.13; Ir 5.44 4.50 5.75; Ir 0.00 4.00 -8.20; Ir 6.79 5.17 3.44; Ir 1.36 1.30 9.07; Ir -1.36 1.30 9.07; Ir -6.79 -4.28 -4.88; Ir 0.00 1.31 -9.31; Ir 2.72 -3.14 8.46; Ir -2.72 -3.14 8.46; Ir -5.44 -0.62 7.69; Ir 2.72 4.01 -8.20; Ir -2.72 4.01 -8.20; Ir -4.08 -5.08 7.01; Ir 2.72 1.31 -9.31; Ir -2.72 1.31 -9.31; Ir -4.08 -3.02 -8.37; Ir 4.08 3.83 8.04; Ir 4.08 1.31 9.07; Ir -4.08 1.31 9.07; Ir 6.79 4.67 -5.88; Ir 1.36 -1.28 9.99; Ir -1.36 -1.28 9.99; Ir -5.44 -4.95 -7.13; Ir 1.36 -0.96 -10.31; Ir -1.36 -0.96 -10.31; Ir -5.44 -3.14 8.45; Ir 5.44 4.01 -8.21; Ir 0.00 -5.76 9.19; Ir 5.44 1.31 -9.31; Ir 4.08 -1.28 9.99; Ir -4.08 -1.28 9.99; Ir 0.00 3.22 10.39; Ir 1.36 -5.49 -9.39; Ir -1.36 -5.49 -9.39; Ir -6.80 -5.08 7.01; Ir 0.00 -3.26 -10.58; Ir 4.08 -0.96 -10.31; Ir -4.08 -0.96 -10.31; Ir 1.36 3.39 -10.52; Ir -1.36 3.39 -10.52; Ir 2.72 -5.77 9.19; Ir -2.72 -5.77 9.19; Ir -6.79 -3.02 -8.37; Ir 6.79 3.83 8.04; Ir 2.72 3.22 10.39; Ir -2.72 3.22 10.39; Ir 0.00 0.64 11.32; Ir 1.36 -3.92 10.57; Ir -1.36 -3.92 10.57; Ir 2.72 -3.26 -10.58; Ir -2.72 -3.26 -10.58; Ir -4.08 -5.49 -9.39; Ir 2.72 0.64 11.32; Ir -2.72 0.64 11.32; Ir 4.08 3.39 -10.52; Ir -4.08 -3.92 10.57; Ir -5.44 -5.77 9.19; Ir 5.44 3.22 10.39; Ir -5.44 -3.26 -10.58; Ir 5.44 0.64 11.32; Ir 0.00 5.51 -11.55; Ir -6.80 -5.49 -9.39; Ir 6.80 3.39 -10.52; Ir 2.72 5.51 -11.55; Ir -2.72 5.51 -11.55; Ir -6.80 -3.92 10.57; Ir 5.44 5.51 -11.55"}, "run_times": ["relaxations with the learned potential PET-MAD, which propose the guest's sites, 3 runs (108 to 200 atoms): 132 to 679 s each on 16 vCPUs (AMD EPYC).", "r²SCAN relaxation, 3 runs (108 to 109 atoms): 135 to 281 s each on 8 vCPUs (AMD EPYC).", "r²SCAN single point, with a search for lower electronic states, in the DFT code (108 atoms): 302 s on 16 vCPUs (AMD EPYC).", "r²SCAN single point, with a search for lower electronic states, in the DFT code, 13 runs (108 to 201 atoms): 45 to 141 s each on one H200.", "r²SCAN single point, with a search for lower electronic states, in the DFT code (109 atoms): 46 s on one H100.", "PBEsol stresses of the perfect crystal, for its lattice, in the DFT code (1 atoms): 5 s on 16 vCPUs (AMD EPYC).", "PBEsol single point, with a search for lower electronic states, in the DFT code, 7 runs (108 to 201 atoms): 22 to 61 s each on one H200.", "RPBE stresses of the perfect crystal, for its lattice, in the DFT code (1 atoms): 5 s on 16 vCPUs (AMD EPYC).", "RPBE single point, with a search for lower electronic states, in the DFT code, 6 runs (108 to 201 atoms): 25 to 74 s each on one H200.", "RPBE single point, with a search for lower electronic states, in the DFT code (108 atoms): 30 s on one H100.", "r²SCAN relaxation, 10 runs (200 to 201 atoms): 14 to 37 s each on one H200.", "r²SCAN relaxation, 10 runs (200 to 201 atoms): 441 to 1,189 s each on 16 vCPUs (AMD EPYC, Intel Xeon)."]}